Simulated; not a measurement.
{"film": "amorphous In–Zn oxide (In:Zn = 1:5)", "defect": "one F in place of an O", "series": "F atoms in place of O in amorphous In–Zn oxide (In:Zn = 1:5), from site to site", "method": "Plane-wave PAW DFT in our DFT code, at the one k-point (¼, ¼, ¼) and at the film's own fixed lattice. r²SCAN found the structures, with the middle of a smooth cutoff at 330 eV in the searches and then at 540 eV. HSE06, DD-PBE0 and HISS are single points at those structures, at 510 eV. DD-PBE0 has 1/ε∞ = 0.253 of exact exchange, by the film's calculated ε∞, and HISS is a double range-separated hybrid. An even number of electrons was relaxed without spin, and then tested for a lower magnetic state in r²SCAN, but not in the hybrids. \"HSE06, relaxed\" is no single point, but has each structure converged again in HSE06. At each charge DFT relaxed starting structures about the site. Where a first round of those gave a form of the wanted sort, with an even number of electrons, a learned potential proposed more. The lowest form of that sort was taken, which needn't be the lowest in the cell. Where hops were searched, it then settled, step by step, into any lower minimum that it reaches with its charge kept, either over less than 0.2 eV or, if that minimum is no hop away, by a way no higher than its lowest hop. The film wasn't annealed about it. At +1 it's the ion F⁻ at the chosen O's site, or within 2.5 Å of it. At −1, r²SCAN searched for a form that traps two further electrons on metals, of which one lies within 4.2 Å of that site or of the ion. Where there is none, or the level (+1/−1) lies over the conduction edge, it's a shallow donor as far as this search shows, and any such trap is at most metastable. Its starts had the ion at or beside its site, so that form and level are for an ion that has had no time to diffuse away. Parting into a neutral vacancy and a distant ion is often lower, and is estimated apart, where both were calculated. That adds the vacancy's formation energy to that of the added ion that is its cell's lowest in r²SCAN, with no interaction or barrier. Charge 0 wasn't searched, since all three traps of one electron that we tested gave it to the band in a larger cell. A hop moves the defect by over 1.5 Å, or changes which anions are bonded to each other. It keeps its charge all the way, and in r²SCAN has a barrier back of at least 0.15 eV. Ways on which the charge leaves for a band weren't aimed at, and don't count. A move of under 2.5 Å counts only if the ion both loses a metal and gains one. Changing places with an O was hardly searched. A hop may only cross the void that it's in, and leaving that can take several times as much, so the lowest doesn't show how mobile it is. Its hops were aimed at places between the film's atoms. Most leave its own site vacant, though an O may move in. Those by way of a second vacancy, which may be far lower, weren't searched. A hop's barrier is r²SCAN's highest saddle over the start, with no zero-point energy or correction for images. Where it has several, those within 0.1 eV of that one were tested too, and some lower ones, as where its prefactor is large. Its rate adds the waiting time over any of them that lengthens the wait by a quarter or more in some method. An untested one may still be the slowest. A rate is along that one way, and counts no time in any minimum but the start. A hop's end may fall further. A single hop may be undone, so these aren't the activation energies of diffusion. Climbing-image nudged elastic bands (NEBs) ran towards the likeliest neighbouring minima. A saddle was sought at each hump, and any that converged was relaxed down both sides, until saddles, or NEBs with no hump, joined the two ends, or a few rounds had run. The lowest hops found are given, with each sort of end in turn. Rates are from harmonic transition-state theory with quantum modes and no thermal expansion, times Skodje and Truhlar's tunnelling factor for a parabolic barrier. A prefactor is one saddle's rate divided by exp(−barrier/kT), so it includes the zero-point energy, which the barrier leaves out. Every method's rate has r²SCAN's prefactor, in which any other mode within 15 cm⁻¹ of zero counts as 15. The modes are the whole cell's, at the lower cutoff. Structures and charges are r²SCAN's. A way that was still unjoined after a few rounds of NEBs was dropped, unless those put it under every joined hop, in which case more were run. In, Ga and Zn count as bonded to O, F or N within 2.65, 2.35 and 2.5 Å, and to Cl within 0.35 more. Two anions are bonded within 2.1 Å, or 2.3 with Cl. A metal's count of O leaves out an added O₂. Its bond to O is broken or made if it passes that length by 0.15 Å on both sides.", "film's_making": "The film is modelled by 6 cubic, periodic and stoichiometric cells of 150 atoms, with no surface and no hydrogen of their own. A learned potential cooled each from a melt, at 30 K/ps from 1,900 to 700 K, at no pressure. Most compositions were cooled more slowly, but those like this one then tend to crystallise. 2 more of this film's cells were dropped for beginning to crystallise. r²SCAN relaxed the cells to zero pressure, though a cube keeps a shear stress of about 1 GPa, and aged them: it put a vacancy (neutral, and +2) or a proton at each O, or a hydride beside each metal atom, relaxed, undid that and relaxed again, and kept any form that was over 0.04 eV lower with no O–O or metal–metal bond. A wider search can still find lower ones. A sputtered or ALD film isn't made so, and its structure may differ.", "known_errors": "At 14 sites of seven such defects in two compositions, r²SCAN's search was repeated with about twice the starts and paths. Two, of F and Cl in an O's place, found lower starts and hadn't ended. Of the others' 14 lowest barriers, eight stayed within 0.05 eV, and six fell, by 3 to 23%, so a lower hop is often missed. Converged again in cells four times as large, in r²SCAN at the lower cutoff, 13 barriers moved by 0.06 eV (root mean square; 4% of their mean), and one of them by about 20%. Another, which moves 26 atoms, didn't converge there. At the same structures, 94 r²SCAN barriers, none of them O₂'s, differed in VASP by 0.05 eV (root mean square; 4% of their mean), and the oxide ion's by 9%. Against the RPA at the same structures, 131 barriers of F, Cl, N₂ and the oxide ion differed by 8% in r²SCAN, 4% in HSE06, 5% in DD-PBE0 and 14% in HISS (root mean squares, over their mean of 1.3 eV). These defects' prefactors weren't tested, and nor was the harmonic approximation.", "lab_check": "We know of no measured barrier or rate that is surely this defect's, so these values are unchecked.", "cell": {"atoms": "In12 Zn60 O78", "side_Å": 12.18, "film's_density_g/cm³": 5.92}, "site": "cell 5, site 147 (In2Zn2), an O that was chosen at random, apart from its cell's others", "charges": [{"charge": "+1", "start": {"it_is": "a fluoride ion", "its_anions": [{"atom": "F", "its_metals_(and_how_many_O_each_has)": "Zn at 2.05 Å (3 O), In at 2.29 Å (5 O), In at 2.33 Å (4 O)", "Bader_charge_e": -0.81}]}, "search": "18 relaxations at neighbouring places, 10 NEBs and 11 saddles, some of which may be the same", "hops": [{"hop": "F moves to another place", "its_move_Å": 4.26, "its_metals": {"kept": "none", "lost": "In2Zn", "gained": "Zn3"}, "from_its_site_at_the_start_and_the_end_Å": [0.3, 4.3], "an_O_ends_within_1_Å_of_where_it_was": false, "saddles_on_the_way": 1, "film's_change": {"furthest_move": "F by 4.26 Å", "move_over_0.5_Å": "1 F, 4 Zn, 1 In and 4 O", "bonds_broken": "2 In–O and 5 Zn–O", "bonds_made": "2 In–O and 7 Zn–O"}, "saddle": {"its_unstable_mode_moves_most": "F", "its_anions": [{"atom": "F", "its_metals_(and_how_many_O_each_has)": "Zn at 1.94 Å (3 O), In at 2.34 Å (5 O)", "Bader_charge_e": -0.82}], "atoms_within_3.5_Å_of_the_moving_F_xyz": "F 0.00 0.00 0.00; Zn -0.06 0.06 -1.94; In 1.38 0.93 1.64; Zn 0.11 -1.76 1.86; O 1.86 -1.05 1.46; O 0.14 2.52 1.13; Zn -2.30 -1.58 -0.37; O -1.38 -1.42 -2.04; O -0.38 0.03 2.87; Zn -0.51 2.83 -0.65; O 0.19 1.93 -2.23; Zn -2.23 -0.16 2.09; O -1.38 -2.61 1.05; O -3.12 0.11 0.27; In 2.39 -2.19 -0.17; O 1.47 -0.95 -2.77", "imaginary_wavenumber_cm⁻¹": 50}, "end": {"it_is": "a fluoride ion", "its_anions": [{"atom": "F", "its_metals_(and_how_many_O_each_has)": "Zn at 2.12 Å (3 O), Zn at 2.13 Å (4 O), Zn at 2.31 Å (4 O)", "Bader_charge_e": -0.81}]}, "end_over_the_start_eV": {"r²SCAN": 0.95, "HSE06": 1.02, "DD-PBE0": 1.02, "HISS": 1.06, "HSE06, relaxed": 1.01}, "barrier_eV": {"r²SCAN": 1.85, "HSE06": 1.88, "DD-PBE0": 1.89, "HISS": 1.98, "HSE06, relaxed": 1.88}, "barrier's_range_across_methods": {"eV": 0.13, "percent_of_their_mean": 7}, "zero-point_change_eV": -0.02, "rates": {"100 °C": {"prefactor_THz": 15.0, "log10_of_the_rate_per_second": {"r²SCAN": -11.8, "HSE06": -12.3, "DD-PBE0": -12.3, "HISS": -13.6, "HSE06, relaxed": -12.2}, "range_in_decades": 1.8}, "250 °C": {"prefactor_THz": 15.0, "log10_of_the_rate_per_second": {"r²SCAN": -4.7, "HSE06": -5.0, "DD-PBE0": -5.0, "HISS": -5.9, "HSE06, relaxed": -4.9}, "range_in_decades": 1.3}, "400 °C": {"prefactor_THz": 16.0, "log10_of_the_rate_per_second": {"r²SCAN": -0.7, "HSE06": -0.9, "DD-PBE0": -1.0, "HISS": -1.7, "HSE06, relaxed": -0.9}, "range_in_decades": 1.0}}}], "barriers_of_the_other_hops_that_were_found,_in_r²SCAN_at_the_lower_cutoff_eV": [1.9, 2.08, 2.28, 2.42, 2.71]}], "note_on_the_runs": "A run of rough relaxations has up to four, with the time of all and the steps of the longest.", "run_times": ["rough r²SCAN relaxations of a search, in our DFT code, 5 runs (150 atoms): 210 to 519 s each on 4 vCPUs (AMD EPYC).", "rough r²SCAN bands, with their saddles and descents, in our DFT code, 10 runs (150 atoms): 338 to 2,025 s each on 4 vCPUs (AMD EPYC, AMD EPYC 9755, Intel Xeon).", "r²SCAN saddle search and single point, in our DFT code (150 atoms): 338 s on 8 vCPUs (Intel Xeon).", "single points in HSE06, DD-PBE0, HISS, with the search for lower states, in our DFT code, 2 runs (150 atoms): 554 to 937 s each on 16 vCPUs (AMD EPYC, AMD EPYC 9755).", "HSE06 saddle search and single point, in our DFT code (150 atoms): 503 s on 16 vCPUs (AMD EPYC).", "r²SCAN relaxation and single point, in our DFT code (150 atoms): 203 s on 8 vCPUs (Intel Xeon).", "HSE06 relaxation and single point, in our DFT code (150 atoms): 477 s on 16 vCPUs (Intel Xeon 6975P-C).", "the whole cell's rough r²SCAN force constants, by finite differences, in our DFT code, 2 runs (150 atoms): 9,071 to 19,981 s each on 4 vCPUs (AMD EPYC, Intel Xeon)."]}